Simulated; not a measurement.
{"formula": "Ca5Sb4", "space_group": "Cmce", "property": "effective masses", "method": {"name": "r²SCAN+rVV10 without spin–orbit coupling or phonons, as the bare bands' conductivity masses, averaged over each edge's carriers at 300 K", "program": "The DFT code and BoltzTraP2 26.3.1", "known_error": "Our tests don't cover masses that fail their checks, or that are from a gap under 0.1 eV."}, "caution": "Some of these results are doubtful; see the notes after them.", "values": {"electron_mass_mₑ": null, "hole_mass_mₑ": null}, "structure": {"cell": {"a": 16.181, "b": 8.196, "c": 8.212}, "sites": [["Ca", "4a", 0, 0, 0], ["Ca", "16g", 0.1463, 0.1685, 0.3352], ["Sb", "8d", 0.1986, 0, 0], ["Sb", "8f", 0, 0.1233, 0.6235]], "relaxed_in": "r²SCAN+rVV10", "starting_structure": "a guess, made by putting other elements into another crystal's structure, and relaxing or resizing it with learned potentials"}, "ground_state": {"method": "r²SCAN+rVV10", "program": "dft", "energy_above_hull_meV_per_atom": 0, "magnetic_order": "none"}, "notes_on_the_results": {"notes": ["Carrier masses, by BoltzTraP2 on the DFT code's bands in r²SCAN+rVV10 without spin–orbit coupling, whose gap is 0.06 eV. They are averaged over the carriers in all of a band edge's valleys at 300 K, with one relaxation time. Below, k is in the reciprocal axes of the conventional cell. The figures in these notes are only a guide, and aren't given as values.", "Electrons, whose edge lies at a point near k = (0, 0, 0.47): 0.43 mₑ along c, 0.52 along b and 19.6 along a, with a harmonic mean of 0.70. Their density-of-states mass, with all bands and valleys, is 5.18 mₑ. At the edge's own wavevector, the next band lies 0.02 eV higher. Among the states within 0.1 eV of the edge, that vertical distance falls to zero.", "Holes, whose edge lies at the zone-boundary point k = (1, 0, 0): 0.35 mₑ along c, 0.48 along b and 1.47 along a, with a harmonic mean of 0.53. Their density-of-states mass, with all bands and valleys, is 0.61 mₑ. At the edge's own wavevector, the next band lies 0.68 eV lower. Among the states within 0.1 eV of the edge, that vertical distance falls to about 0.39 eV.", "With a gap under 0.1 eV the masses are unsure, since a slight error in the levels could close it, or change a light mass greatly.", "The remaining notes are on the crystal's structure and ground state.", "In r²SCAN+rVV10, a gap as narrow as this crystal's is often half the real one, or less."]}, "run_times": {"this_property": ["r²SCAN+rVV10 single point with band energies, 6 runs (18 atoms, 48 k-points): from 16 s (bands at 24 k-points) to 2.3 min (bands at 260 k-points) on 16 vCPUs (AMD EPYC), summing to 6.3 min.", "r²SCAN+rVV10 single point with band energies (18 atoms, 48 k-points, bands at 1 k-point): 25 s on 4 vCPUs (AMD EPYC).", "BoltzTraP2, band interpolation and Boltzmann transport (18 atoms, 4 bands, 649 irreducible k-points): 7 s on 4 vCPUs (Intel Xeon).", "Together these used 1.7 vCPU-hours."]}}